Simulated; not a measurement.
{"formula": "Y3Pt5Si", "space_group": "Imma", "property": "Bader charges", "method": {"name": "r²SCAN, with Bader's analysis of the density", "program": "our DFT code", "known_error": "In our tests on over 100 crystals, our DFT code's and VASP's mean charges of an element differed by 0.01 e in the median, and by about 0.3 e at most, in perchlorates, where our DFT code's match a calculation with all the electrons."}, "notes": ["A Bader charge is not an oxidation state: in a salt it's usually smaller, and in an alloy it also counts how the atoms share the space.", "Our own script averages the atoms' charges, and gives any maximum of the density on a bond between two like atoms of a non-metal or metalloid to those atoms.", "Electrons between the atoms, as in an electride, count as an atom's unless the density has a maximum there.", "The values leave out spin–orbit coupling."], "values": {"mean_charges_e": {"Y": 1.82, "Pt": -1.29, "Si": 1.02}, "mean_basin_volumes_Å3": {"Y": 14.1, "Pt": 23.6, "Si": 9.8}}, "structure": {"cell": {"a": 7.284, "b": 12.563, "c": 7.429}, "sites": [["Y", "4e", 0, 0.25, 0.6406], ["Y", "8h", 0, 0.0504, 0.2792], ["Pt", "4c", 0.25, 0.25, 0.25], ["Pt", "16j", 0.2055, 0.107, 0.9371], ["Si", "4e", 0, 0.25, 0.0344]], "relaxed_in": "r²SCAN", "starting_structure": "a guess, made by putting other elements into another crystal's structure, and relaxing or resizing it with learned potentials"}, "ground_state": {"method": "r²SCAN", "program": "our DFT code", "energy_above_hull_meV_per_atom": 0, "magnetic_order": "none"}, "run_times": {"this_property": ["Our DFT code, r²SCAN single point with Bader charges (18 atoms, 245 k-points): 19 s on 16 vCPUs (AMD EPYC)."]}}